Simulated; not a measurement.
{"formula": "Li6IrO6", "space_group": "R-3", "property": "Bader charges", "method": {"name": "r²SCAN, with Bader's analysis of the density", "program": "our DFT code", "known_error": "In our tests on over 100 crystals, our DFT code's and VASP's mean charges of an element differed by 0.01 e in the median, and by about 0.3 e at most, in perchlorates, where our DFT code's match a calculation with all the electrons."}, "notes": ["A Bader charge is not an oxidation state: in a salt it's usually smaller, and in an alloy it also counts how the atoms share the space.", "Our own script averages the atoms' charges, and gives any maximum of the density on a bond between two like atoms of a non-metal or metalloid to those atoms.", "The values leave out spin–orbit coupling.", "The remaining notes are on the crystal's structure and ground state.", "With spin–orbit coupling a gap in r²SCAN is usually too narrow, so it needn't be nearer the real one than the gap without.", "The magnetic orders were compared without spin–orbit coupling, which is strong on Ir, and can change which is lowest.", "r²SCAN can choose the wrong magnetic order, or give one to a crystal that really has none."], "caution": "The crystal's structure or ground state is in some doubt; see the notes after the results.", "values": {"mean_charges_e": {"Li": 0.9, "Ir": 2.23, "O": -1.27}, "mean_basin_volumes_Å3": {"Li": 3.1, "Ir": 10.5, "O": 15.2}}, "structure": {"cell": {"a": 7.778, "c": 6.895}, "sites": [["Li", "18f", 0.0383, 0.2639, 0.6771], ["Ir", "3a", 0, 0, 0], ["O", "18f", 0.0554, 0.2243, 0.1642]], "relaxed_in": "r²SCAN", "starting_structure": "a guess, made by putting other elements into another crystal's structure, and relaxing or resizing it with learned potentials"}, "ground_state": {"method": "r²SCAN", "program": "our DFT code", "energy_above_hull_meV_per_atom": 0, "magnetic_order": "antiferromagnetic"}, "notes_on_the_results": {"notes": ["The remaining notes are on the crystal's structure and ground state.", "Without a U, the gap in r²SCAN of a compound with moments on an open d shell can be several times too narrow."]}, "run_times": {"this_property": ["Our DFT code, r²SCAN single point with Bader charges (26 atoms, 162 k-points, spin-polarised): 45 s on 16 vCPUs (Intel Xeon)."]}}